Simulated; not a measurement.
{"property": "nucleation of a metal on a surface: a small cluster, flat against heaped", "metal": "Ni", "atoms": 2, "substrate": "bare Si(100), with buckled dimers (p(2×2))", "series": ["Ni clusters on bare Si(100), with buckled dimers (p(2×2)), by the number of atoms", "Clusters of 2 atoms on bare Si(100), with buckled dimers (p(2×2)), by the metal", "Clusters of 2 Ni atoms, by the substrate"], "slab": "The slab was cut from the bulk crystal, with 7 atomic layers and an H-capped back. The lowest 2 layers and their H are held. Its cell has 72 atoms. The p(2×2) buckling stands in for the real face's closely related c(4×2).", "method": "Plane-wave PAW DFT in our DFT code, with a dipole correction, a 2×2 k-mesh shifted off Γ and 0.03 eV of Gaussian smearing, from which the energies are extrapolated to none. r²SCAN+rVV10 (cutoff 510 eV) chose the structures. PBEsol (510 eV) and rev-vdW-DF2 (510 eV) relaxed those again wherever they give a value, with no wider search. All are on r²SCAN+rVV10's lattice. HSE06+D3(BJ) (510 eV) gives single points on r²SCAN+rVV10's structures. In our DFT code each final energy had a search for lower electronic states with collinear spins, which doesn't try every magnetic order. There is no spin–orbit, zero-point or thermal term, and no vibrations were calculated. The free atom is in each method's lowest state, which needn't be the real atom's.", "search": "The learned potentials PET-MAD-S v1.6.0 and PET-OMat-S v1.0.0 (with D3) and a third one relaxed 406 random, grown and altered starts, some of them as deep as the lone adatom, and any that split or came within 4.3 Å of its periodic image was dropped. r²SCAN+rVV10 at 450 eV on a 1×1 k-mesh shifted off Γ began to relax 38 of their low structures, and went on with 19, of which 11 had the full settings. A potential also chose some of the relaxations' steps, but every structure here ends on DFT's own forces (at most 0.06 eV/Å, or 0.08 in the other relaxed methods). The lone adatom was relaxed from a structure that another search had found.", "definitions": "A cluster is heaped if an atom sits on top of others, or stands over 1.2 Å above one and clearly further from the slab, so an upright one counts. Any other is called flat, and can be tilted, puckered or even three-dimensional. Either may be a saddle. One under which a bond of the slab has parted counts apart, as reacted. Reactions, alloying and defects weren't searched for. But for their difference, the energies are of the lower of flat and heaped, and a positive binding is a gain.", "known_errors": "This method missed our own marks against measurements. In r²SCAN+rVV10, dimers' binding on metals had a median error of 47% (0.09 eV; always guessing the measured median gives 34%), too strong in 6 of 14, with the right sign in 10 of 11 changes over 0.1 eV. Lone atoms' binding, nearly all on metals, had a median error of 26% (0.53 eV; always guessing the measured median gives 15%), too strong in 21 of 26, with the right sign in 48 of 62 changes over 0.1 eV. Whether the flat cluster of six is the lower gave the observed wetting in 50 of 59 pairs, and wrongly said 'wets' in 9 and 'does not wet' in 0, while guessing that metals alone are wetted gets 50. No nitride, silica or passivated face was among these. A search of twice the effort from another seed, on 25 random pairs of this sort, ended over 0.1 eV lower for 8 of 129 structures and as much higher for 1 (by at most 1.2 eV, or 11% of that one's binding against free atoms). It found 6 forms that the first hadn't, and missed 3. With a denser mesh (and a metal one layer thicker) or a wider sheet, the binding per atom of 12 clusters of four against free atoms moved by at most 0.09 eV (2%). Heaped less flat moved by at most 0.11 eV (10% of its mean size), but for one case whose new search missed the lowest heap, by 2.0 eV.", "doubts": ["Some of these results are doubtful; see the notes after them."], "note": "Its flat form's atoms differ in height by 1.4 Å, so that form isn't a level layer.", "changes_of_form": ["In PBEsol the heaped cluster became flat."], "structures_in_r²SCAN+rVV10": {"surface_cell_ang": [[10.87, 0.0], [0.0, 10.87]], "flat": {"shape": "a line", "raised_atoms": 0, "distances_between_neighbours_ang": [3.25], "each_atom's_nearest_in_the_slab_ang": ["Si 2.28, Si 2.34, Si 2.36, Si 2.37, Si 2.37, Si 2.39", "Si 2.30, Si 2.30, Si 2.30, Si 2.35, Si 2.37, Si 2.41"], "heights_over_the_clean_slab's_highest_atom_but_H_ang": [-1.9, -3.25], "largest_move_of_a_slab_atom_but_H_ang": 0.26, "bader_charge_e": -0.52, "atoms'_Hirshfeld_moments_muB": [0.0, 0.0], "moment_of_the_cell_muB": 0.0, "highest_filled_and_lowest_empty_level_on_the_mesh_from_the_vacuum_eV": [-5.2, -4.83], "binding_within_the_cluster_lifted_off_and_frozen_eV": 0.78, "binding_of_that_frozen_cluster_to_the_slab_eV": 8.08, "distance_to_its_periodic_image_ang": 8.6, "atoms_from_its_middle_ang": ["Ni 1.25 -0.79 0.68", "Ni -1.25 0.79 -0.68"], "nearest_slab_atoms_ang": ["Si 2.65 -2.17 1.82", "Si -2.16 2.62 -1.73", "Si -2.04 0.03 1.35", "Si 0.68 -0.12 -1.53", "Si -0.85 -1.48 -0.08", "Si -3.55 1.15 -0.33", "Si 1.97 1.32 -0.11", "Si 0.58 -3.02 1.12", "Si 3.50 -0.08 1.10", "Si -0.78 1.20 -3.00", "Si 0.46 2.71 1.11", "Si -0.80 3.98 -0.42"]}, "heaped": {"shape": "a line", "raised_atoms": 1, "distances_between_neighbours_ang": [2.48], "each_atom's_nearest_in_the_slab_ang": ["Si 2.25, Si 2.31, Si 2.36, Si 2.36, Si 2.40, Si 2.42", "Si 2.26, Si 2.34, Si 2.37, Si 2.42, Si 2.43, Si 2.46"], "heights_over_the_clean_slab's_highest_atom_but_H_ang": [-1.9, -3.72], "largest_move_of_a_slab_atom_but_H_ang": 0.15, "bader_charge_e": -0.44, "atoms'_Hirshfeld_moments_muB": [0.0, 0.0], "moment_of_the_cell_muB": 0.0, "highest_filled_and_lowest_empty_level_on_the_mesh_from_the_vacuum_eV": [-5.21, -4.77], "binding_within_the_cluster_lifted_off_and_frozen_eV": 1.76, "binding_of_that_frozen_cluster_to_the_slab_eV": 6.91, "distance_to_its_periodic_image_ang": 9.4, "atoms_from_its_middle_ang": ["Ni 0.18 0.82 0.91", "Ni -0.18 -0.82 -0.91"], "nearest_slab_atoms_ang": ["Si 1.45 -0.57 2.15", "Si 0.85 -2.67 -0.11", "Si 2.35 1.51 1.30", "Si 0.80 0.18 -2.79", "Si 0.80 2.96 0.13", "Si -0.63 -1.35 1.42", "Si -2.02 0.22 0.16", "Si -0.53 1.55 -1.28", "Si 2.18 -1.22 -1.47", "Si -1.94 -2.50 -2.75", "Si -3.29 -1.16 -1.30", "Si -0.57 -3.91 -1.49", "Si -0.55 -1.19 -4.12"]}, "reacted": {"shape": "a line", "distances_between_neighbours_ang": [2.47], "each_atom's_nearest_in_the_slab_ang": ["Si 2.28, Si 2.29, Si 2.34, Si 2.39, Si 2.40, Si 2.45", "Si 2.26, Si 2.31, Si 2.32, Si 2.41, Si 2.45, Si 2.46"], "heights_over_the_clean_slab's_highest_atom_but_H_ang": [-3.31, -2.0], "slab_bonds_parted": {"Si–Si": 1}, "largest_move_of_a_slab_atom_but_H_ang": 0.78, "atoms'_Hirshfeld_moments_muB": [0.0, 0.0], "moment_of_the_cell_muB": 0.0, "highest_filled_and_lowest_empty_level_on_the_mesh_from_the_vacuum_eV": [-5.15, -4.5], "distance_to_its_periodic_image_ang": 9.2, "atoms_from_its_middle_ang": ["Ni -0.91 0.52 -0.65", "Ni 0.91 -0.52 0.65"], "nearest_slab_atoms_ang": ["Si -0.83 -1.83 0.06", "Si -1.59 0.11 1.48", "Si 1.04 -0.18 -1.63", "Si 1.17 -2.72 1.30", "Si -1.73 2.57 -1.44", "Si -0.44 1.14 -2.92", "Si -3.13 1.19 -0.03", "Si 1.93 -1.02 2.79", "Si 2.30 1.27 -0.29", "Si 0.29 0.80 2.63", "Si 3.52 -0.15 1.25", "Si 1.12 2.56 1.26"]}}, "states_in_HSE06+D3(BJ)": {"flat": {"moment_of_the_cell_muB": 0.0, "highest_filled_and_lowest_empty_level_on_the_mesh_from_the_vacuum_eV": [-5.34, -4.67]}, "heaped": {"moment_of_the_cell_muB": 0.0, "highest_filled_and_lowest_empty_level_on_the_mesh_from_the_vacuum_eV": [-5.39, -4.6]}, "clean slab": {"band_edges_from_the_vacuum_on_a_2x2_mesh_through_Gamma_eV": [-5.52, -4.79]}}, "lone_adatom": {"binding_against_the_free_atom_eV": {"r²SCAN+rVV10": 5.35, "PBEsol": 6.2, "rev-vdW-DF2": 5.32, "HSE06+D3(BJ)": 4.15}, "in_r²SCAN+rVV10": {"each_atom's_nearest_in_the_slab_ang": ["Si 2.29, Si 2.29, Si 2.30, Si 2.32, Si 2.32, Si 2.33"], "heights_over_the_clean_slab's_highest_atom_but_H_ang": [-2.19], "largest_move_of_a_slab_atom_but_H_ang": 0.97, "atoms'_Hirshfeld_moments_muB": [0.0], "moment_of_the_cell_muB": 0.0, "highest_filled_and_lowest_empty_level_on_the_mesh_from_the_vacuum_eV": [-5.28, -4.73]}}, "free_atom's_unpaired_electrons": {"r²SCAN+rVV10": 2.0, "PBEsol": 2.0, "rev-vdW-DF2": 2.0, "HSE06+D3(BJ)": 2.0, "r²SCAN+rVV10 in VASP": 2.0}, "bulk_metal_cohesive_energy_eV": {"r²SCAN+rVV10": 4.85, "PBEsol": 5.46, "rev-vdW-DF2": 4.88}, "clean_slab_in_r²SCAN+rVV10": {"band_edges_from_the_vacuum_on_a_2x2_mesh_through_Gamma_eV": [-5.36, -4.98]}, "notes_on_the_results": {"doubts": ["Under the lone adatom, a slab atom over 4.5 Å away moved by 0.9 Å, so its energy may include a change of the surface itself.", "The lone adatom lies 2.2 Å below the slab's highest atom but H, and so in the surface or a hollow of it.", "An atom of the flat cluster lies 3.2 Å below the slab's highest atom but H, and so in the surface or a hollow of it.", "An atom of the heaped cluster lies 3.7 Å below the slab's highest atom but H, and so in the surface or a hollow of it.", "The cluster that the energies use lies wholly beneath the slab's top layer, so they say nothing of how the metal binds to this surface or wets it.", "With 2 atoms a structure that is over 1 eV lower counts as reacted only because it stretches a bond by under 0.3 Å past our limit. So energies that use that size rest on that limit, and can jump between sizes or metals.", "With 2 Ni, a flat structure that was about 1.0 eV lower on the rough settings didn't keep that form as it was relaxed further. So the flat one that is left lies high, and the energies that would rest on it are left out.", "With 2 Ni a reacted structure lies lower in r²SCAN+rVV10, so the intact ones that the energies use are only metastable.", "The program questioned the state or energy of the lone adatom in HSE06+D3(BJ) (dispersion_reference_change), the flat cluster in HSE06+D3(BJ) (dispersion_reference_change), the heaped cluster in HSE06+D3(BJ) (dispersion_reference_change), the free atom in rev-vdW-DF2 (unconfirmed_state) and the clean slab in HSE06+D3(BJ) (dispersion_reference_change)."]}, "run_times": ["relaxations with a learned potential, and not DFT, 6 runs (73 to 74 atoms): 1 to 7 s each on one shared H100.", "search for a cluster's structures on the learned potential PET-MAD-S v1.6.0, 2 runs (73 to 74 atoms): 213 to 425 s each on 8 vCPUs (AMD EPYC).", "search for a cluster's structures on the learned potential PET-OMat-S v1.0.0, 2 runs (73 to 74 atoms): 177 to 498 s each on 8 vCPUs (AMD EPYC).", "r²SCAN+rVV10 points of a first look at a cluster, in our DFT code, 16 runs (73 to 74 atoms): 75 to 308 s each on 8 vCPUs (AMD EPYC, AMD EPYC 9755, Intel Xeon).", "r²SCAN+rVV10 points of a first look at a cluster (first steps chosen on PET-MAD-S v1.6.0, corrected to them), in our DFT code, 7 runs (73 to 74 atoms): 94 to 314 s each on 8 vCPUs (AMD EPYC, Intel Xeon).", "r²SCAN+rVV10 points of a first look at a cluster (first steps chosen on PET-OMat-S v1.0.0, corrected to them), in our DFT code, 11 runs (73 to 74 atoms): 78 to 464 s each on 8 vCPUs (AMD EPYC, Intel Xeon).", "r²SCAN+rVV10 points that relax a cluster (first steps chosen on PET-MAD-S v1.6.0, corrected to them), in our DFT code, 4 runs (74 atoms): 39 to 98 s each on 8 vCPUs (AMD EPYC 9755, Intel Xeon).", "r²SCAN+rVV10 points that relax a cluster, in our DFT code, 4 runs (74 atoms): 21 to 68 s each on 8 vCPUs (AMD EPYC 9755, Intel Xeon).", "r²SCAN+rVV10 points that relax a cluster, with the search for lower states (first steps chosen on PET-MAD-S v1.6.0, corrected to them), in our DFT code, 3 runs (74 atoms): 164 to 556 s each on 16 vCPUs (AMD EPYC, Intel Xeon).", "r²SCAN+rVV10 points that relax a cluster, with the search for lower states, in our DFT code, 4 runs (74 atoms): 165 to 353 s each on 16 vCPUs (AMD EPYC, AMD EPYC 9755, Intel Xeon, Intel Xeon 6975P-C).", "r²SCAN+rVV10 points that relax a cluster (first steps chosen on PET-OMat-S v1.0.0, corrected to them), in our DFT code, 5 runs (73 to 74 atoms): 20 to 219 s each on 8 vCPUs (AMD EPYC, AMD EPYC 9755, Intel Xeon).", "r²SCAN+rVV10 points that relax a cluster, with the search for lower states (first steps chosen on PET-OMat-S v1.0.0, corrected to them), in our DFT code, 4 runs (73 to 74 atoms): 110 to 512 s each on 16 vCPUs (AMD EPYC, Intel Xeon).", "search for a cluster's structures at the lone adatom's depth, on the learned potential PET-MAD-S v1.6.0, 4 runs (74 atoms): 77 to 140 s each on 16 vCPUs (AMD EPYC).", "search for a cluster's structures at the lone adatom's depth, on the learned potential PET-OMat-S v1.0.0, 4 runs (74 atoms): 72 to 81 s each on 16 vCPUs (AMD EPYC, Intel Xeon).", "r²SCAN+rVV10 points of a first look at a cluster (first steps chosen on PET-MAD-S v1.6.0, corrected to them), in our DFT code, 4 runs (74 atoms): 18 to 42 s each on one H100.", "r²SCAN+rVV10 points of a first look at a cluster (first steps chosen on PET-OMat-S v1.0.0, corrected to them), in our DFT code, 6 runs (74 atoms): 17 to 29 s each on one H100.", "r²SCAN+rVV10 points that relax a cluster (first steps chosen on PET-MAD-S v1.6.0, corrected to them), in our DFT code, 2 runs (74 atoms): 14 to 26 s each on one H100.", "r²SCAN+rVV10 points that relax a cluster (first steps chosen on PET-OMat-S v1.0.0, corrected to them), in our DFT code, 4 runs (74 atoms): 19 to 48 s each on one H100.", "r²SCAN+rVV10 points that relax a cluster, with the search for lower states (first steps chosen on PET-OMat-S v1.0.0, corrected to them), in our DFT code (74 atoms): 27 s on one H100.", "PBEsol points that relax a cluster, with the search for lower states (first steps chosen on PET-OMat-S v1.0.0, corrected to them), in our DFT code, 2 runs (73 to 74 atoms): 65 to 121 s each on 16 vCPUs (AMD EPYC, Intel Xeon).", "rev-vdW-DF2 points that relax a cluster, with the search for lower states (first steps chosen on PET-OMat-S v1.0.0, corrected to them), in our DFT code, 2 runs (73 to 74 atoms): 108 to 183 s each on 16 vCPUs (Intel Xeon).", "HSE06+D3(BJ) single point of a cluster on its slab, with the search for lower states, in our DFT code, 4 runs (73 to 74 atoms): 34 to 37 s each on one H100.", "r²SCAN+rVV10 single points of a cluster lifted off its slab, with the search for lower states, in our DFT code, 2 runs (2 atoms): 442 to 783 s each on 8 vCPUs (Intel Xeon).", "PBEsol points that relax a cluster, with the search for lower states (first steps chosen on PET-MAD-S v1.6.0, corrected to them), in our DFT code (74 atoms): 138 s on 16 vCPUs (Intel Xeon).", "rev-vdW-DF2 points that relax a cluster, with the search for lower states (first steps chosen on PET-MAD-S v1.6.0, corrected to them), in our DFT code (74 atoms): 87 s on 16 vCPUs (AMD EPYC).", "r²SCAN+rVV10 relaxation of a clean slab in our DFT code (72 atoms): 71 s on 16 vCPUs (AMD EPYC).", "test of whether clusters break a slab's bonds, on the learned potential PET-MAD-S v1.6.0 (76 atoms): 172 s on 4 vCPUs (Intel Xeon).", "test of whether clusters break a slab's bonds, on the learned potential PET-OMat-S v1.0.0 (76 atoms): 144 s on 4 vCPUs (Intel Xeon).", "PBEsol relaxation of a clean slab in our DFT code, 2 runs (72 atoms): 16 to 53 s each on 16 vCPUs (AMD EPYC).", "rev-vdW-DF2 relaxation of a clean slab in our DFT code, 2 runs (72 atoms): 32 to 65 s each on 16 vCPUs (AMD EPYC).", "r²SCAN+rVV10 points that relax a cluster, with the search for lower states, in our DFT code (73 atoms): 20 s on one H100.", "PBEsol points that relax a cluster, with the search for lower states, in our DFT code (73 atoms): 15 s on one H100.", "rev-vdW-DF2 points that relax a cluster, with the search for lower states, in our DFT code (73 atoms): 23 s on one H100.", "r²SCAN+rVV10 single point of a clean slab, with the search for lower states, in our DFT code (72 atoms): 67 s on 16 vCPUs (AMD EPYC).", "r²SCAN+rVV10 states of a free atom in our DFT code (1 atoms): 150 s on 8 vCPUs (AMD EPYC).", "r²SCAN+rVV10 relaxation of a bulk metal in our DFT code (1 atoms): 9 s on 8 vCPUs (AMD EPYC).", "r²SCAN+rVV10 single point of a clean slab, for its band edges, in our DFT code (72 atoms): 10 s on one H200.", "PBEsol single point of a clean slab, with the search for lower states, in our DFT code (72 atoms): 50 s on 16 vCPUs (AMD EPYC).", "PBEsol states of a free atom in our DFT code (1 atoms): 27 s on 8 vCPUs (AMD EPYC).", "PBEsol relaxation of a bulk metal in our DFT code (1 atoms): 9 s on 8 vCPUs (AMD EPYC).", "rev-vdW-DF2 single point of a clean slab, with the search for lower states, in our DFT code (72 atoms): 58 s on 16 vCPUs (AMD EPYC).", "rev-vdW-DF2 states of a free atom in our DFT code (1 atoms): 324 s on 8 vCPUs (AMD EPYC).", "rev-vdW-DF2 relaxation of a bulk metal in our DFT code (1 atoms): 10 s on 8 vCPUs (AMD EPYC).", "HSE06+D3(BJ) single point of a clean slab, with the search for lower states, in our DFT code (72 atoms): 29 s on one H100.", "HSE06+D3(BJ) states of a free atom in our DFT code (1 atoms): 253 s on 8 vCPUs (AMD EPYC).", "HSE06+D3(BJ) single point of a clean slab, for its band edges, in our DFT code (72 atoms): 12 s on one H200."]}